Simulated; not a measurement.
{"property": "how strain changes a hop's barrier", "host": "4H-SiC", "formula": "SiC", "defect": "an interstitial F", "symbol": "F_i", "charges": [1], "method": "Plane-wave PAW DFT, as the runs below name it.", "no_result": "In r²SCAN a carrier spread over the supercell, so the defect doesn't hold this charge here.", "run_times": ["r²SCAN relaxation and search for lower states of the perfect supercell, in the DFT code (160 atoms): 89 s on 8 vCPUs (AMD EPYC).", "r²SCAN relaxation and search for lower states, in the DFT code (161 atoms): 119 s on 8 vCPUs (AMD EPYC).", "r²SCAN relaxations and searches for lower states under strain of the perfect supercell, in the DFT code, 4 runs (160 atoms): 114 to 222 s each on 8 vCPUs (AMD EPYC).", "r²SCAN relaxations and searches for lower states under strain, in the DFT code (161 atoms): 979 s on 8 vCPUs (AMD EPYC).", "r²SCAN saddle search and search for lower states, in the DFT code (161 atoms): 1,297 s on 8 vCPUs (AMD EPYC)."]}